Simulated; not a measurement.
{"formula": "Li4Ra3P4", "space_group": "Immm", "property": "orbital make-up of the electronic states", "method": {"name": "r²SCAN, with Löwdin's projections of the states", "program": "our DFT code", "known_error": "In our tests on 61 crystals, our DFT code and VASP agreed within 0.05 eV on a centre and 1 point on a share nine times in ten, but another choice of orbitals often changes a share by 10 to 60% of itself, and typically moves a centre by 0.1 eV, or by 0.3 for an early metal's d and 0.7 for a metal's p."}, "notes": ["Our DFT code projects the states on free atoms' orbitals, made orthogonal by Löwdin's method, and our own script averages over energy, so counts and shares are approximate.", "A shell's centre is the mean energy of the middle 80% of its filled states, over all its element's atoms, and its marks are the means around their 10% and 90% points. Its count includes its share of the bonds, so a formally empty shell has one too.", "Energies are from the valence-band top, and states are counted down to −17 eV. A shell may have gaps between its marks, so its centre is a mean and needn't be a level. Weight in a distant band can pull a mark far out, and the centre too.", "The shares of the highest filled and the lowest empty state are means over any states that are degenerate with them. Those within 0.3 eV can differ, since a flatter band nearby can outweigh that state.", "The rest of the states lies in shells that aren't named, such as most elements' outer s, or in no orbital, as between the atoms. Most metals' empty p shells aren't projected on, so their neighbours' counts and shares take in part of that weight.", "The empty d shell of Ra is projected on for the shares, and not for the counts.", "The d shell of Ra is wide enough to take in part of the neighbours' states, so its weight in the filled states can be too high.", "The values leave out spin–orbit coupling.", "The remaining notes are on the crystal's structure and ground state.", "Nearly all the compounds of Ra from which the hull is built are copies of like elements' compounds, so a missing competing phase is likelier than usual."], "values": {"filled_shells": {"P 3p": {"electrons_per_atom": 4.7, "centre_eV": -1.68, "lower_mark_eV": -3.9, "upper_mark_eV": -0.6}}, "shares_within_0.3_eV_of_the_valence_band_top_percent": {"P 3p": 79, "Ra 6d": 14, "the rest": 6}, "shares_within_0.3_eV_of_the_conduction_band_bottom_percent": {"Ra 6d": 58, "P 3p": 22, "the rest": 20}, "shares_of_the_highest_filled_state_percent": {"P 3p": 84, "Ra 6d": 12, "the rest": 5}, "shares_of_the_lowest_empty_state_percent": {"Ra 6d": 58, "P 3p": 21, "the rest": 21}}, "structure": {"cell": {"a": 4.669, "b": 7.126, "c": 16.146}, "sites": [["Li", "8l", 0, 0.3076, 0.3143], ["Ra", "2a", 0, 0, 0], ["Ra", "4j", 0.5, 0, 0.3709], ["P", "4h", 0, 0.1588, 0.5], ["P", "4i", 0, 0, 0.2128]], "relaxed_in": "r²SCAN", "starting_structure": "a guess, made by putting other elements into another crystal's structure, with its cell estimated from like compounds, by learned potentials and a fit to DFT's volumes"}, "ground_state": {"method": "r²SCAN", "program": "our DFT code", "energy_above_hull_meV_per_atom": 16, "magnetic_order": "none"}, "notes_on_the_results": {"notes": ["The remaining notes are on the crystal's structure and ground state.", "At its size, the gap in r²SCAN is typically 20 to 40% too narrow, by our tests, and can be under half the real one."]}, "run_times": {"this_property": ["Our DFT code, r²SCAN single point with density of states, 2 runs (11 atoms, 7×7×7 k-mesh, 13×13×13 k-mesh for the density of states): 51 to 68 s each on 16 vCPUs (Intel Xeon).", "Of these, the runs added for the analysis of the shells (methods run: r²SCAN) used 14 vCPU-minutes.", "Of these, the runs added for the analysis of the band edges (methods run: r²SCAN) used 18 vCPU-minutes.", "A calculation may also rest on runs that weren't added for it."]}}